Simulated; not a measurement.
{"material": "R-3m Ge₄As₂Te₇(0001) on R-3c AlF₃(01-12)", "family": "junctions of semiconductors and insulators", "design": {"substrate": "AlF3", "film": "Ge4As2Te7", "fit": 1}, "method": "One abrupt interface between two stoichiometric slabs in vacuum, at 0 K, with the film strained to the substrate. Indices are on the axes of each space group's standard setting. Each crystal was relaxed beforehand in r²SCAN+rVV10 in VASP. The learned potential PET-MAD ranked its faces and endings, and with D3 chose the arrangement, and but for magnetic metals and some other magnets set the film's thinning and inner displacements and each slab's far face, which DFT holds as they are. r²SCAN+rVV10 in our DFT code (PAW, 480 eV, dipole correction) relaxed up to 6 Å on each side of the interface, and the same atoms of each slab alone, for up to three pairs of endings. The values are those of the pair with the highest work of separation less the cost of its two cuts, which is the potential's less what the bare slabs gain in DFT. Band edges are those of the unstrained bulk crystals in HSE06, plus any spin–orbit shift, lined up by the atoms' potentials in each slab's middle, and followed to the interface along any field there. The spin–orbit shifts of Ge₄As₂Te₇ are HSE06's own, on that build. They're how far the whole zone's edges move, against the mean potential, when the coupling is turned on. A bare slab's levels follow its field only until a band edge reaches the Fermi level, but the dipole follows it all the way, as the joined cell's levels do.", "check_against_measurements": {"summary": "The valence offsets were compared with published measurements on 103 pairs, whatever face was measured, and the conduction offsets on 40, many of them derived from measured gaps. They were 0.91 and 0.93 eV off (root mean square). Half of the valence offsets were within 0.38 eV, but 19 missed by over 1 eV, and the worst by 3.9 eV. Sorted afterwards, those with a face that is said to be made neutral by a partly filled plane, or with a warning of a field, did no better than predicting no change, and those with a gap of over 6 eV were about 1.2 eV off. The work and the dipole are unchecked. About a fifth of the library was added after this comparison: most of its magnets, ordered alloys and semimetals, every crystal of over 24 atoms, and those with Pr, Nd or a noble gas.", "properties": {"valence offset": {"bar": "missed, with a mean error in a change of 0.92 eV, against a bar of 0.35 and 1.76 for predicting no change", "least_change_taken_as_resolved": "0.95 eV"}, "conduction offset": {"bar": "missed, with a mean error in a change of 0.70 eV, against a bar of 0.35 and 1.42 for predicting no change", "least_change_taken_as_resolved": "0.95 eV"}}}, "known_limit": "Our DFT code often warns that a k-mesh, which is shifted off Γ, lacks the crystal's symmetry. For 107 bulk crystals with that warning, the HSE06 gaps were within 0.1 eV of VASP's. Its effect on the slabs is untested.", "warnings": ["Nothing tests how far the two crystals would react in time, or whether this interface could be grown. Other faces, endings or oxygen contents can give very different values."], "caution": "Some of these results are doubtful; see the notes after them.", "substrate": {"formula": "AlF3", "space_group": "R-3c", "lattice_lengths_A": [4.795, 4.795, 12.48], "face": "(01-12)", "cells_in_the_ending": 1, "outer_planes_before_relaxing": "F, F₂ at 1.4 Å, Al₂ at 1.7 Å, F₂ at 2.1 Å (the cut goes through a plane of F₂, and leaves it partly filled, with F)", "on_the_relaxed_bare_face": "each element's outermost atom lies at a depth of 0.0 Å for F and 1.6 Å for Al", "hse06_gap_eV": 10.75, "r2scan_rvv10_gap_without_spin_orbit_coupling_eV": 9.22, "spin_orbit_coupling_included": false, "bare_ionisation_energy_eV": 13.57, "bare_electron_affinity_eV": 2.82}, "film": {"formula": "Ge4As2Te7", "space_group": "R-3m", "lattice_lengths_A": [4.142, 4.142, 70.963], "face": "(0001)", "cells_in_the_ending": 1, "outer_planes_before_relaxing": "Te, As at 1.5 Å", "on_the_relaxed_bare_face": "each element's outermost atom lies at a depth of 0.0 Å for Te, 1.5 Å for As and 5.1 Å for Ge", "note": "The lattice lengths are the unstrained crystal's, and the bare levels the strained film's.", "hse06_gap_eV": 0.12, "r2scan_rvv10_gap_without_spin_orbit_coupling_eV": 0.11, "spin_orbit_coupling_included": true, "bare_ionisation_energy_eV": null, "bare_electron_affinity_eV": null}, "fit": "5 cells of Ge₄As₂Te₇(0001) on 3 of AlF₃(01-12), with [10-10] along [20-2-1], in 71.9 Å² and 209 atoms; the film is strained by +1.2% and −4.4% in the plane and +2.1% along its normal", "values": {"valence_offset_eV": 8.91, "conduction_offset_eV": -1.71, "work_of_separation_J_per_m2": 0.22, "shortest_distance_across_A": 3.07, "interface_dipole_eV": -0.25, "alignment": "straddling (type I), with the lower conduction edge in Ge₄As₂Te₇ and the higher valence edge in Ge₄As₂Te₇"}, "standard_errors": {}, "definitions": {"valence_offset_eV": "The film's valence edge less the substrate's.", "conduction_offset_eV": "The film's conduction edge less the substrate's.", "work_of_separation_J_per_m2": "The energy to part the interface into two relaxed slabs, with the film still strained.", "shortest_distance_across_A": "The shortest distance between an atom of the substrate and one of the film.", "interface_dipole_eV": "How far joining raises the film's levels against the substrate's, from where a common vacuum level puts them."}, "search": ["the learned potential PET-MAD, with D3's dispersion, relaxed 32 placings, and has a work of separation of 0.38 J/m² for this one", "AlF₃ ends, before relaxing and in one cell of its face, in F, F₂ at 1.4 Å, Al₂ at 1.7 Å, F₂ at 2.1 Å (the cut goes through a plane of F₂, and leaves it partly filled, with F)", "Ge₄As₂Te₇ ends, before relaxing and in one cell of its face, in Te, As at 1.5 Å"], "other_endings": [], "bonding": "shortest distance across 3.07 Å (Te–F, the film's atom first); contacts within 1.17 times their covalent radii and 0.7 Å of both atoms' shortest: none", "structure": {"cell_A": [[4.795, 4.997, 0.0], [-9.59, 4.997, 0.0], [0.0, 0.0, 57.6]], "symbols": "F F F Al Al F F F F F F Al Al F F F F F F Al Al F F F F F F Al Al F F F F F F Al Al F F F F F F Al Al F F F F F F Al Al F F F F F F Al Al F F F F F F Al Al F F F F F F Al Al F F F F F F Al Al F F F F F F Al Al F F F F F F Al Al F F F F F F Al Al F F F F F F Al Al F F F F F F Al Al F F F F F F Al Al F F F F F F Al Al F F F Te As Te Ge Te Ge Te Ge Te Ge Te As Te Te As Te Ge Te Ge Te Ge Te Ge Te As Te Te As Te Ge Te Ge Te Ge Te Ge Te As Te Te As Te Ge Te Ge Te Ge Te Ge Te As Te Te As Te Ge Te Ge Te Ge Te Ge Te As Te", "substrate_atoms": 144, "positions_from_the_learned_potential_A": [[-0.48, 6.12, 6.65], [-3.28, 7.04, 8.03], [-8.48, 4.5, 7.98], [0.03, 5.98, 8.23], [-2.4, 8.46, 8.58], [-6.16, 4.88, 8.69], [-0.94, 7.48, 8.74], [-2.94, 8.39, 10.22], [-4.33, 5.88, 10.08], [-5.76, 4.3, 11.52], [-1.44, 6.81, 11.53], [-2.39, 8.29, 11.92], [0.01, 5.79, 11.84], [-3.84, 7.27, 12.24], [-8.15, 4.77, 12.24], [-0.48, 5.69, 13.62], [-1.91, 8.19, 13.62], [-3.35, 6.61, 15.0], [-3.84, 9.11, 15.0], [-0.0, 5.59, 15.35], [-2.4, 8.09, 15.35], [-6.24, 4.57, 15.7], [-0.96, 7.07, 15.7], [-2.88, 7.99, 17.08], [-4.31, 5.49, 17.08], [-5.75, 3.91, 18.46], [-1.44, 6.41, 18.46], [-2.4, 7.89, 18.81], [-0.0, 5.39, 18.81], [-3.84, 6.87, 19.16], [-8.15, 4.38, 19.16], [-0.48, 5.29, 20.54], [-1.91, 7.79, 20.54], [-3.33, 6.2, 21.93], [-3.82, 8.69, 21.94], [0.02, 5.18, 22.21], [-2.37, 7.68, 22.28], [-6.21, 4.17, 22.66], [-0.94, 6.66, 22.65], [-2.84, 7.6, 24.09], [-4.22, 5.08, 23.93], [-5.8, 3.58, 25.53], [-1.44, 5.98, 25.43], [-2.43, 7.47, 25.88], [-4.78, 5.0, 25.55], [-3.92, 6.42, 26.13], [-3.49, 8.96, 26.21], [-1.97, 7.33, 27.51], [-5.28, 6.12, 6.65], [1.52, 2.05, 8.03], [1.11, 4.5, 7.98], [-4.76, 5.98, 8.23], [2.39, 3.46, 8.58], [3.43, 4.88, 8.69], [-5.74, 7.48, 8.74], [1.85, 3.39, 10.22], [0.47, 0.88, 10.08], [3.83, 4.3, 11.52], [-6.24, 6.81, 11.53], [2.4, 3.29, 11.92], [-4.79, 5.79, 11.84], [0.96, 2.27, 12.24], [1.44, 4.77, 12.24], [-5.28, 5.69, 13.62], [2.88, 3.19, 13.62], [1.44, 1.61, 15.0], [0.96, 4.11, 15.0], [-4.8, 5.59, 15.35], [2.4, 3.09, 15.35], [3.35, 4.57, 15.7], [-5.75, 7.07, 15.7], [1.91, 2.99, 17.08], [-9.11, 5.49, 17.08], [-5.75, 8.91, 18.46], [-6.24, 6.41, 18.46], [2.4, 2.89, 18.81], [-4.8, 5.39, 18.81], [0.96, 1.88, 19.16], [1.44, 4.38, 19.16], [-5.28, 5.29, 20.54], [-6.71, 7.79, 20.54], [-8.12, 6.2, 21.92], [0.97, 3.69, 21.93], [-4.78, 5.18, 22.21], [2.42, 2.69, 22.28], [3.39, 4.17, 22.65], [-5.73, 6.66, 22.65], [1.94, 2.59, 24.07], [-9.0, 5.11, 23.93], [-5.78, 8.59, 25.39], [-6.24, 5.97, 25.42], [2.4, 2.5, 25.85], [-9.55, 5.01, 25.56], [0.93, 1.42, 26.16], [1.33, 3.98, 26.18], [-6.64, 7.44, 27.45], [-0.48, 1.12, 6.65], [-3.28, 2.05, 8.03], [-3.69, 4.5, 7.98], [0.03, 0.99, 8.23], [-2.4, 3.46, 8.58], [-1.37, 4.88, 8.69], [-0.94, 2.48, 8.74], [-2.94, 3.39, 10.22], [0.47, 5.88, 10.08], [-0.96, 4.3, 11.52], [-1.44, 1.81, 11.53], [-2.39, 3.29, 11.92], [0.01, 0.79, 11.84], [-3.84, 2.27, 12.24], [-3.35, 4.77, 12.24], [-0.48, 0.69, 13.62], [-1.91, 3.19, 13.62], [1.44, 6.61, 15.0], [-3.84, 4.11, 15.0], [-0.0, 0.59, 15.35], [-2.4, 3.09, 15.35], [-1.44, 4.57, 15.7], [-0.96, 2.07, 15.7], [-2.88, 2.99, 17.08], [0.48, 5.49, 17.08], [-0.96, 3.91, 18.46], [-1.44, 1.41, 18.46], [-2.4, 2.89, 18.81], [-0.0, 0.4, 18.81], [0.96, 6.87, 19.16], [-3.35, 4.38, 19.16], [-0.48, 0.3, 20.54], [-1.91, 2.8, 20.54], [1.47, 6.2, 21.93], [-3.82, 3.69, 21.93], [0.02, 0.19, 22.21], [-2.37, 2.68, 22.28], [-1.41, 4.17, 22.66], [-0.93, 1.67, 22.65], [-2.83, 2.59, 24.1], [0.58, 5.08, 23.94], [-0.99, 3.58, 25.52], [-1.43, 0.98, 25.5], [-2.43, 2.49, 25.89], [0.03, 5.0, 25.56], [0.88, 6.42, 26.15], [-3.48, 3.98, 26.19], [-1.99, 2.4, 27.52], [-5.09, 3.45, 50.95], [-4.7, 9.6, 49.38], [-7.32, 4.04, 47.52], [-7.9, 6.16, 45.81], [-4.78, 9.67, 44.01], [-7.26, 3.83, 42.26], [-7.97, 6.32, 40.47], [-4.71, 9.48, 38.65], [-7.33, 3.96, 36.92], [-4.07, 7.15, 35.07], [-4.77, 9.54, 33.4], [-2.44, 8.64, 31.44], [2.58, 5.06, 29.9], [2.58, 5.45, 50.95], [-1.82, 6.6, 49.38], [0.35, 6.04, 47.52], [-5.02, 3.16, 45.81], [-1.9, 6.67, 44.01], [0.41, 5.82, 42.26], [-5.09, 3.32, 40.47], [-1.83, 6.48, 38.65], [0.34, 5.96, 36.92], [-1.2, 4.15, 35.07], [-1.87, 6.57, 33.43], [0.42, 5.61, 31.49], [-4.14, 7.15, 29.89], [-1.25, 4.45, 50.95], [-5.66, 5.6, 49.38], [-3.49, 5.04, 47.52], [-4.06, 7.16, 45.81], [-5.74, 5.67, 44.01], [-3.42, 4.82, 42.26], [-4.14, 7.32, 40.47], [-5.67, 5.48, 38.65], [-3.5, 4.96, 36.92], [-5.03, 3.15, 35.07], [-5.71, 5.55, 33.42], [-3.4, 4.64, 31.48], [-8.0, 6.09, 29.91], [-4.13, 7.45, 50.95], [1.05, 3.6, 49.38], [-6.36, 8.04, 47.52], [2.65, 5.16, 45.81], [0.97, 3.67, 44.01], [-6.3, 7.82, 42.26], [2.58, 5.32, 40.47], [1.05, 3.48, 38.65], [-6.37, 7.96, 36.92], [-7.91, 6.15, 35.07], [0.98, 3.56, 33.41], [-6.3, 7.64, 31.45], [-1.21, 4.16, 29.9], [-7.97, 6.45, 50.95], [-2.78, 2.6, 49.38], [-0.61, 2.04, 47.52], [-1.19, 4.16, 45.81], [-2.86, 2.67, 44.01], [-0.55, 1.83, 42.26], [-1.26, 4.32, 40.47], [-2.79, 2.49, 38.65], [-0.62, 1.96, 36.92], [2.64, 5.15, 35.07], [-2.84, 2.58, 33.43], [-0.55, 1.59, 31.48], [-5.02, 3.17, 29.89]], "relaxed_positions_A": [[-0.48, 6.12, 6.65], [-3.28, 7.04, 8.03], [-8.48, 4.5, 7.98], [0.03, 5.98, 8.23], [-2.4, 8.46, 8.58], [-6.16, 4.88, 8.69], [-0.94, 7.48, 8.74], [-2.94, 8.39, 10.22], [-4.33, 5.88, 10.08], [-5.76, 4.3, 11.52], [-1.44, 6.81, 11.53], [-2.39, 8.29, 11.92], [0.01, 5.79, 11.84], [-3.84, 7.27, 12.24], [-8.15, 4.77, 12.24], [-0.48, 5.69, 13.62], [-1.91, 8.19, 13.62], [-3.35, 6.61, 15.0], [-3.84, 9.11, 15.0], [0.0, 5.59, 15.35], [-2.4, 8.09, 15.35], [-6.24, 4.57, 15.7], [-0.96, 7.07, 15.7], [-2.88, 7.99, 17.08], [-4.31, 5.49, 17.08], [-5.75, 3.91, 18.46], [-1.44, 6.41, 18.46], [-2.4, 7.89, 18.81], [0.0, 5.39, 18.81], [-3.84, 6.87, 19.16], [-8.15, 4.38, 19.16], [-0.48, 5.29, 20.54], [-1.91, 7.79, 20.54], [-3.34, 6.21, 21.91], [-3.83, 8.69, 21.91], [0.01, 5.19, 22.23], [-2.39, 7.68, 22.31], [-6.22, 4.17, 22.63], [-0.94, 6.67, 22.62], [-2.86, 7.59, 24.06], [-4.26, 5.07, 23.94], [-5.82, 3.58, 25.46], [-1.44, 5.99, 25.4], [-2.43, 7.47, 25.89], [-4.79, 5.0, 25.59], [-3.91, 6.42, 26.11], [-3.48, 8.96, 26.16], [-1.92, 7.32, 27.47], [-5.28, 6.12, 6.65], [1.52, 2.05, 8.03], [1.11, 4.5, 7.98], [-4.76, 5.98, 8.23], [2.39, 3.46, 8.58], [3.43, 4.88, 8.69], [-5.74, 7.48, 8.74], [1.85, 3.39, 10.22], [0.47, 0.88, 10.08], [3.83, 4.3, 11.52], [-6.24, 6.81, 11.53], [2.4, 3.29, 11.92], [-4.79, 5.79, 11.84], [0.96, 2.27, 12.24], [1.44, 4.77, 12.24], [-5.28, 5.69, 13.62], [2.88, 3.19, 13.62], [1.44, 1.61, 15.0], [0.96, 4.11, 15.0], [-4.8, 5.59, 15.35], [2.4, 3.09, 15.35], [3.35, 4.57, 15.7], [-5.75, 7.07, 15.7], [1.91, 2.99, 17.08], [-9.11, 5.49, 17.08], [-5.75, 8.91, 18.46], [-6.24, 6.41, 18.46], [2.4, 2.89, 18.81], [-4.8, 5.39, 18.81], [0.96, 1.88, 19.16], [1.44, 4.38, 19.16], [-5.28, 5.29, 20.54], [-6.71, 7.79, 20.54], [-8.13, 6.21, 21.9], [0.96, 3.7, 21.9], [-4.78, 5.19, 22.23], [2.4, 2.69, 22.3], [3.37, 4.18, 22.62], [-5.74, 6.67, 22.62], [1.93, 2.59, 24.05], [-9.02, 5.1, 23.93], [-5.8, 8.6, 25.36], [-6.24, 5.98, 25.4], [2.4, 2.51, 25.86], [-9.56, 5.01, 25.58], [0.93, 1.42, 26.12], [1.32, 3.97, 26.14], [-6.6, 7.46, 27.42], [-0.48, 1.12, 6.65], [-3.28, 2.05, 8.03], [-3.69, 4.5, 7.98], [0.03, 0.99, 8.23], [-2.4, 3.46, 8.58], [-1.37, 4.88, 8.69], [-0.94, 2.48, 8.74], [-2.94, 3.39, 10.22], [0.47, 5.88, 10.08], [-0.96, 4.3, 11.52], [-1.44, 1.81, 11.53], [-2.39, 3.29, 11.92], [0.01, 0.79, 11.84], [-3.84, 2.27, 12.24], [-3.35, 4.77, 12.24], [-0.48, 0.69, 13.62], [-1.91, 3.19, 13.62], [1.44, 6.61, 15.0], [-3.84, 4.11, 15.0], [0.0, 0.59, 15.35], [-2.4, 3.09, 15.35], [-1.44, 4.57, 15.7], [-0.96, 2.07, 15.7], [-2.88, 2.99, 17.08], [0.48, 5.49, 17.08], [-0.96, 3.91, 18.46], [-1.44, 1.41, 18.46], [-2.4, 2.89, 18.81], [0.0, 0.4, 18.81], [0.96, 6.87, 19.16], [-3.35, 4.38, 19.16], [-0.48, 0.3, 20.54], [-1.91, 2.8, 20.54], [1.45, 6.21, 21.91], [-3.83, 3.7, 21.91], [0.02, 0.19, 22.23], [-2.39, 2.69, 22.31], [-1.42, 4.17, 22.63], [-0.94, 1.67, 22.62], [-2.86, 2.58, 24.06], [0.55, 5.08, 23.94], [-1.01, 3.58, 25.45], [-1.42, 1.0, 25.42], [-2.42, 2.49, 25.89], [0.01, 5.0, 25.59], [0.89, 6.42, 26.12], [-3.48, 3.97, 26.14], [-1.93, 2.38, 27.48], [-5.02, 3.52, 50.87], [-4.64, 9.67, 49.3], [-7.26, 4.11, 47.44], [-7.83, 6.23, 45.73], [-4.71, 9.74, 43.93], [-7.19, 3.9, 42.17], [-7.91, 6.39, 40.39], [-4.64, 9.55, 38.57], [-7.27, 4.03, 36.84], [-4.01, 7.22, 34.99], [-4.7, 9.58, 33.27], [-2.36, 8.72, 31.35], [2.66, 5.09, 29.84], [2.65, 5.52, 50.87], [-1.76, 6.67, 49.3], [0.41, 6.11, 47.44], [-4.96, 3.23, 45.73], [-1.84, 6.74, 43.93], [0.48, 5.89, 42.17], [-5.03, 3.39, 40.39], [-1.76, 6.55, 38.57], [0.41, 6.03, 36.84], [-1.13, 4.22, 34.99], [-1.8, 6.63, 33.31], [0.49, 5.64, 31.39], [-4.06, 7.21, 29.83], [-1.19, 4.52, 50.87], [-5.6, 5.67, 49.3], [-3.42, 5.11, 47.44], [-4.0, 7.23, 45.73], [-5.67, 5.74, 43.93], [-3.36, 4.89, 42.17], [-4.07, 7.39, 40.39], [-5.6, 5.55, 38.57], [-3.43, 5.03, 36.84], [-4.97, 3.22, 34.99], [-5.65, 5.61, 33.3], [-3.33, 4.73, 31.36], [-7.94, 6.12, 29.85], [-4.06, 7.52, 50.87], [1.12, 3.67, 49.3], [-6.3, 8.11, 47.44], [2.72, 5.23, 45.73], [1.04, 3.74, 43.93], [-6.23, 7.89, 42.17], [2.64, 5.39, 40.39], [1.11, 3.56, 38.57], [-6.31, 8.03, 36.84], [-7.84, 6.22, 34.99], [1.05, 3.61, 33.28], [-6.22, 7.68, 31.36], [-1.14, 4.24, 29.79], [-7.9, 6.52, 50.87], [-2.72, 2.67, 49.3], [-0.54, 2.11, 47.44], [-1.12, 4.23, 45.73], [-2.8, 2.74, 43.93], [-0.48, 1.9, 42.17], [-1.19, 4.39, 40.39], [-2.72, 2.56, 38.57], [-0.55, 2.03, 36.84], [2.71, 5.22, 34.99], [-2.78, 2.65, 33.31], [-0.48, 1.61, 31.39], [-4.96, 3.3, 29.79]], "largest_force_eV_per_A": 0.096}, "notes_on_the_results": {"warnings": ["AlF₃'s bare levels, and so the dipole, are those of its partly filled plane, and may be far from a real surface's. So may the line-up, where the crystals hardly bond.", "The slab of Ge₄As₂Te₇ carries a field, by which its levels are put 0.20 eV lower at the interface than in its middle. The values are less sure for that.", "Spin–orbit coupling may close or invert Ge₄As₂Te₇'s gap, so its edges may be out by a few tenths of an eV.", "The comparison with measurements had no search of the whole zone, and took every spin–orbit shift from r²SCAN, so it doesn't test how the edges of Ge₄As₂Te₇ are found here."], "why_null": "Values of bare_ionisation_energy_eV and bare_electron_affinity_eV that aren't known to be sound are left out."}, "run_times": ["structure search with the learned potential PET-MAD and D3 (209 atoms): 907 s on 16 vCPUs (AMD EPYC).", "r²SCAN+rVV10 potentials and edges of a bulk crystal in our DFT code, 2 runs (8 to 13 atoms): 8 to 9 s each on 16 vCPUs (AMD EPYC).", "HSE06 band edges of a bulk crystal in our DFT code, 2 runs (8 to 13 atoms): 10 to 43 s each on 16 vCPUs (AMD EPYC, Intel Xeon).", "r²SCAN+rVV10 relaxation of a slab in our DFT code, 3 runs (65 to 209 atoms): 121 to 2,718 s each on 16 vCPUs (Intel Xeon).", "r²SCAN+rVV10 single point of a slab in our DFT code, 3 runs (65 to 209 atoms): 66 to 243 s each on 16 vCPUs (AMD EPYC, Intel Xeon).", "HSE06 band edges of AlF₃, at listed points and over the zone, in our DFT code (8 atoms): 11 s on 16 vCPUs (AMD EPYC).", "HSE06 band edges of Ge₄As₂Te₇, at listed points and over the zone, in our DFT code (13 atoms): 103 s on 16 vCPUs (AMD EPYC).", "HSE06 band edges of Ge₄As₂Te₇ over the zone, without and with spin–orbit coupling, each started from r²SCAN, in our DFT code (13 atoms): 436 s on 16 vCPUs (Intel Xeon)."]}